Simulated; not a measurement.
{"property": "ideal shear strength", "host": "PtAl2", "host_structure": "fluorite-type", "load": "shear on (1 1 0) along [1 -1 0]", "series": ["Ideal strengths of fluorite-type PtAl2", "The ideal strength of fluorite-type crystals in shear on (1 1 0) along [1 -1 0]"], "definition": "The crystal's (1 1 0) planes, whose normal is z, are sheared evenly towards [1 -1 0], which is x, with its atoms and the other five stresses relaxed. The ideal strength is the first peak of the true stress against the engineering strain, along a path that keeps the cell's periodicity and the symmetry that the load leaves. It is an upper bound for a crystal with no defects, and real ones usually fail far below it.", "method": "r²SCAN, PBEsol and RPBE each relaxed the crystal and followed its own path, in VASP 6.6.1 (a patched build), in a cell of 3 atoms with 2,744 k-points and Methfessel–Paxton smearing of 0.2 eV. All values are from plane waves to 600 eV and the PAW datasets Pt_sv_GW and Al. Stresses were corrected for the basis's Pulay stress. An optimiser of ours relaxed whatever the load's symmetry leaves free, until what was left should change the stress by about 1% or 0.02 GPa, though a point, even the peak, can be some 6% high where the crystal is about to give way. The highest point was then nudged, within that symmetry, and relaxed again more tightly. A fall of under 2% or 0.12 GPa isn't counted as a peak. The peak is the highest calculated point, so its strain can be off by half a step, and its stress can be about 2% low. The runs had no spin, and at the highest stress a start from parallel moments found no lower state. r²SCAN's path was tested near its highest stress, and further back if it was unstable there. The test took the phonons by finite displacements (Phonopy), at the 8 wavevectors of a supercell of 24 atoms with 160 k-points, and long waves in every direction from the elastic constants under that stress. It misses instabilities at other wavevectors, and any that has healed by that strain. Wavevectors are in the conventional cell's reciprocal vectors. There is no spin–orbit coupling, zero-point motion or temperature.", "known_errors": "On the cases calculated so far, the main method missed its check against published measurements, most of them taken from abstracts or at second hand: a crystal's lowest limit in shear differed from the stress at an indenter's first pop-in by 38% (1.9 GPa) at the median of 22 crystals, and was the higher in 12, and the order was right in 83% of the pairs whose measurements differ by over 30%. In a sample of cases, a finer k-mesh with less smearing moved most peaks by under 1%, but several metals' by up to 7%. Where a curve pauses, the mesh can also decide whether that pause counts as the first peak, and so change the value severalfold. Single points in a second code, our DFT code, on the same structures gave most peak stresses within 2%, and all over 1 GPa within 6%. A metal's first slope is less certain than its peak. ", "peak_stress_GPa": {"r2SCAN": 19.8, "PBEsol": 19.1, "RPBE": 16.8}, "agreement": "The methods span 3 GPa, or 16% of their mean size.", "strain_at_the_peak_percent": {"r2SCAN": 42.9, "PBEsol": 42.9, "RPBE": 42.9}, "how_the_path_ends": {"r2SCAN, PBEsol and RPBE": "The stress falls steeply or the crystal gives way between the peak and a strain of 43.8%."}, "earlier_instability": "In r²SCAN the path becomes unstable at about 12.1% strain and 4.48 GPa, which is 23% of its highest stress, by a long elastic wave that runs along about (-0.7, 0, 0.8) in x, y and z and moves the atoms along (0, 1, 0). Beyond that the crystal would leave this path. It may fail there, or turn into a less symmetric form that carries more, which wasn't followed.", "peak_stress_over_modulus_under_this_load_r2SCAN": 0.549, "unstrained_crystal": {"space_group": "Fm-3m (225)", "conventional_cell_to_which_the_indices_refer": {"r2SCAN": {"a_ang": 5.899}, "PBEsol": {"a_ang": 5.896}, "RPBE": {"a_ang": 5.977}}, "modulus_under_this_load_from_the_elastic_constants_r2SCAN_GPa": 36, "the_same_from_a_parabola_through_the_path's_first_three_points_r2SCAN_GPa": 36, "structure_r2SCAN": {"cell_ang": [[-2.086, -2.949, 2.086], [2.086, -2.949, 2.086], [0.0, 0.0, 4.171]], "atoms_ang": ["Pt 0.000 0.000 0.000", "Al 0.000 -1.475 2.086", "Al 0.000 -4.424 6.257"]}}, "path_r2SCAN": {"columns": ["strain_percent", "stress_GPa", "energy_meV_per_atom", "volume_change_percent", "strain_along_z_percent", "the_Al–Al_bond_that_stretches_most_ang"], "rows": ["0.0 | 0.0 | 0.0 | 0.0 | 0.0 | 2.949", "1.4 | 0.51 | 0.4 | 0.0 | 0.0 | 2.97", "3.5 | 1.25 | 2.3 | 0.0 | 0.1 | 3.003", "7.0 | 2.52 | 9.3 | 0.0 | 0.3 | 3.061", "10.5 | 3.87 | 21.1 | 0.0 | 0.6 | 3.121", "14.0 | 5.17 | 37.8 | 0.0 | 1.0 | 3.186", "17.5 | 6.3 | 58.6 | -0.1 | 1.4 | 3.252", "21.0 | 7.62 | 83.7 | -0.2 | 1.7 | 3.317", "24.5 | 9.18 | 113.9 | -0.2 | 2.1 | 3.382", "28.0 | 11.0 | 150.1 | -0.3 | 2.4 | 3.446", "31.5 | 13.0 | 192.8 | -0.2 | 2.8 | 3.511", "35.0 | 15.1 | 243.8 | -0.2 | 3.3 | 3.575", "38.5 | 17.3 | 305.1 | 0.0 | 3.9 | 3.635", "42.0 | 19.3 | 379.3 | 0.5 | 4.9 | 3.688", "42.9 | 19.8 | 404.9 | 0.8 | 5.4 | 3.693", "43.8 | 15.6 | 542.4 | -10.1 | 8.8 | 3.417"]}, "tests_of_stability_r2SCAN": {"columns": ["strain_percent", "lowest_phonon", "stiffness_of_the_softest_long_wave_GPa"], "rows": ["10.5 | 1.59 THz at q = (0.5, -0.5, 0.5) | 12.3", "14.0 | 1.10 THz at q = (0.5, -0.5, 0.5) | -14.2", "17.5 | 0.61i THz at q = (0.5, -0.5, 0.5) | -31.0", "28.0 | 2.02i THz at q = (0.5, -0.5, 0.5) | -42.2", "42.0 | 3.31i THz at q = (0, 0, 1) | -105.2"]}, "path_PBEsol_strain_percent_and_stress_GPa": "0.0 0.0; 1.4 0.48; 3.5 1.19; 7.0 2.4; 10.5 3.66; 14.0 4.88; 17.5 5.95; 21.0 7.23; 24.5 8.67; 28.0 10.4; 31.5 12.3; 35.0 14.4; 38.5 16.6; 42.0 18.5; 42.9 19.1; 43.8 14.3", "path_RPBE_strain_percent_and_stress_GPa": "0.0 0.0; 1.4 0.42; 3.5 1.04; 7.0 2.09; 10.5 3.22; 14.0 4.31; 17.5 5.3; 21.0 6.47; 24.5 7.74; 28.0 9.23; 31.5 10.9; 35.0 12.8; 38.5 14.7; 42.0 16.4; 42.9 16.8; 43.8 13.4", "at_the_highest_stress_r2SCAN": {"space_group": "C2/m (12)", "stresses_xx_yy_zz_yz_xz_xy_GPa_tension_positive": [0.02, 0.0, -0.02, 0.0, 19.8, 0.0], "bonds_in_the_cell_with_their_lengths_unstrained_and_here_ang": ["2 Al–Al: 2.95 to 3.69", "4 Pt–Al: 2.55 to 2.73", "1 Al–Al: 2.95 to 2.99", "4 Pt–Al: 2.55 to 2.55", "1 Al–Al: 2.95 to 2.69", "2 Al–Al: 2.95 to 2.50"], "structure": {"cell_ang": [[-1.176, -2.841, 2.198], [2.964, -2.841, 2.198], [1.788, 0.0, 4.397]], "atoms_ang": ["Pt 0.000 0.000 0.000", "Al 0.894 -1.346 2.198", "Al 2.682 -4.337 6.595"]}}, "run_times": ["r²SCAN relaxation of the crystal, in VASP (3 atoms): 270 s on 16 vCPUs (AMD EPYC).", "r²SCAN relaxations along the path, in VASP, 5 runs (3 atoms): 983 to 3,530 s each on 16 vCPUs (AMD EPYC, Intel Xeon).", "r²SCAN single point at the peak, and a trial of moments, in VASP (3 atoms): 462 s on 16 vCPUs (AMD EPYC).", "r²SCAN phonons and stiffness of the unstrained crystal, in VASP (24 atoms): 1,418 s on 32 vCPUs (AMD EPYC).", "r²SCAN phonons and stiffness of the strained crystal, in VASP, 5 runs (24 atoms): 3,251 to 4,634 s each on 32 vCPUs (AMD EPYC, Intel Xeon).", "PBEsol relaxation of the crystal, in VASP (3 atoms): 20 s on 16 vCPUs (Intel Xeon).", "PBEsol relaxations along the path, in VASP, 3 runs (3 atoms): 164 to 1,301 s each on 16 vCPUs (AMD EPYC, Intel Xeon).", "RPBE relaxation of the crystal, in VASP (3 atoms): 33 s on 16 vCPUs (AMD EPYC).", "RPBE relaxations along the path, in VASP, 2 runs (3 atoms): 865 to 1,588 s each on 16 vCPUs (AMD EPYC)."]}